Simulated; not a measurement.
{"subject": "a clean grain boundary", "material": "TiN (rock salt)", "boundary": "Σ83 (119)[1-10] symmetric tilt boundary", "method": "Plane-wave PAW DFT in our DFT code, at 0 K, without vibrations or spin–orbit coupling. The cell is a periodic bicrystal of 100 atoms, with two equivalent boundaries about 13 Å apart. r²SCAN relaxed its atoms (to 0.01 eV/Å, from a shaken start in place of the program's test for saddles) and its third vector, with the other two held at r²SCAN's bulk lattice. The boundary's energy is the bicrystal's excess over the perfect crystal, on the same k-points in the plane. The work of separation is the energy to part one boundary into two faces in 2 times its repeat, so it has no plastic work and no larger reconstruction. The faces are as the cut leaves them, and may keep part of the boundary. They may also be rough, or rebuild within that repeat as they relax. r²SCAN relaxed the faces on a coarser mesh, and their energy is on one as fine as the bicrystal's. Wherever its k-points in the plane aren't the bicrystal's, the work counts from a further single point of the bicrystal on them. The values in PBEsol and RPBE are single points on r²SCAN's structures, scaled evenly to each method's own bulk volume. The bicrystal's mesh has 88 k-points, a Gaussian smearing of 0.15 eV is extrapolated to none, and the smooth cutoff's middle is 510 eV in r²SCAN, 480 eV in PBEsol and 480 eV in RPBE. The search for lower electronic states was on for these energies.", "search": "Potentials only proposed the structures. 1,273 trials, many with annealing, varied the grains' slide and the boundary's number of atoms, in repeats of up to 2 coincidence cells, at the crystal's own composition. Most ran on the learned potential NEP89, and the learned potential PET-MAD ranked the best. The first two searches, which were independent, did not end on the same energy. r²SCAN relaxed 5 candidates, and this is the lowest that ended soundly, or the simplest within 0.003 J/m² plus 0.7% of it. The cut is the weakest that the potential found in 597 trials, in the boundary's own repeat and a larger one. It tried flat and wavy cuts, and others from annealing which side each atom goes to, on a fitted count of broken bonds.", "lab_check": "Our energies of conducting compounds' boundaries have no lab check, as we found no usable measurement.", "our_tests": "These are of samples from all our crystals. Of 62 boundaries searched again, about three times as long and from other seeds, 4 fell by 3 to 5% in energy and no other by over 1%. In 30, grains 1.7 times as thick changed the energy by 1.3% on average (at most 6.5%), and the excess volume by 0.03 Å (10% of its mean). Relaxing 13 again, with no symmetry and the program's own tolerances and test for saddles, left 12 within 0.5%, while one grain of the other transformed. On six, VASP's r²SCAN was within 3% of our DFT code's in the work of separation, and in the energy within 4%, or 0.003 J/m² for a twin of 0.02.", "doubts": ["Its work of separation is an upper bound, as a larger repeat or a further search may find a weaker cut."], "geometry": {"relation": "The upper grain is the lower one turned by 180° about the boundary's normal.", "disorientation_deg": 17.9, "lower_grain's_directions": {"x": "[1-10]", "y": "[99-2]"}, "r²SCAN_lattice_constants_A": [4.232, 4.232, 4.232], "in_series": ["symmetric tilt about [1-10], at 17.9° (the tilt angle, which is 0° on (001))"]}, "boundary_energy_J_m2": {"r²SCAN": 2.256, "PBEsol": 2.362, "RPBE": 1.794}, "work_of_separation_J_m2": {"r²SCAN": 1.42, "PBEsol": 1.42, "RPBE": 0.85}, "agreement": "The methods agree on the sign of the boundary's energy, and span 25% of r²SCAN's value. The methods agree on the sign of the work of separation, and span 40% of r²SCAN's value.", "r²SCAN_plain_faces": {"about": "r²SCAN relaxed the perfect crystal's slab, 14 Å thick or more and in its smallest repeat, at the flat cut on this plane that the potential found weakest. Where the grains' planes differ, it's the mean of their two slabs. The work to those faces is the work of that cleaving less the boundary's energy.", "work_of_cleaving_the_perfect_crystal_J_m2": 3.81, "work_of_separation_to_those_faces_J_m2": 1.56}, "r²SCAN_form": {"about": "A bond joins unlike atoms within 2.64 Å, so any between like atoms go uncounted. An atom is disturbed if its nearest shells, of twelve or more atoms, lie, as a root mean square, over a tenth of the shortest bond from their places in either grain. A hole's radius is the distance from its middle to the nearest nucleus. Counts are for one boundary.", "excess_volume_A3_per_A2": 1.06, "repeat_in_coincidence_cells": 1, "repeat's_area_A2": 40.8, "the_boundary's_plane_is": "no mirror or glide plane", "disturbed_atoms_per_nm2": 49.0, "net_bonds_missing_per_nm2": 17.2, "bonds_cut_in_separation_per_nm2": 12.3, "shortest_distances_A": {"bicrystal": {"N–N": 2.82, "N–Ti": 1.86, "Ti–Ti": 2.84}, "bulk": {"N–N": 2.99, "N–Ti": 2.12, "Ti–Ti": 2.99}}, "roomiest_hole's_radius_A": {"bicrystal": 3.16, "bulk": 1.83}}, "r²SCAN_sites": {"about": "The 12 most disturbed of the boundary's unlike sites, and then the bulk's.", "columns": ["element", "height_over_the_boundary_A", "in_each_repeat", "bonds", "shortest_bond_A", "mean_bond_A", "voronoi_volume_A3", "bader_charge_e"], "rows": [["Ti", -1.07, 1, 4, 1.86, 1.99, 13.1, 1.54], ["N", 0.78, 1, 4, 1.86, 1.98, 13.3, -1.57], ["Ti", -2.27, 1, 5, 2.0, 2.09, 12.7, 1.83], ["Ti", 2.27, 1, 5, 2.0, 2.08, 13.4, 1.86], ["N", -2.4, 1, 5, 2.07, 2.1, 15.4, -1.78], ["N", 1.81, 1, 5, 2.11, 2.12, 15.0, -1.78], ["Ti", 1.67, 1, 5, 2.01, 2.1, 11.8, 1.85], ["N", -1.8, 1, 5, 2.1, 2.13, 13.3, -1.79], ["Ti", -2.77, 1, 5, 2.07, 2.11, 12.3, 1.55], ["N", 2.47, 1, 5, 2.08, 2.09, 12.5, -1.71], ["Ti", -1.64, 1, 5, 2.07, 2.11, 10.9, 1.87], ["Ti", 2.64, 1, 6, 1.91, 2.1, 9.2, 1.92], ["Ti", "bulk", null, 6, 2.12, 2.12, 9.5, 1.83], ["N", "bulk", null, 6, 2.12, 2.12, 9.5, -1.83]]}, "r²SCAN_other_forms": [{"repeat_in_coincidence_cells": 1, "boundary_energy_J_m2": 2.273, "excess_volume_A3_per_A2": 0.77}, {"repeat_in_coincidence_cells": 1, "boundary_energy_J_m2": 2.294, "excess_volume_A3_per_A2": 0.83}], "r²SCAN_structure": {"about": "The relaxed bicrystal, in Cartesian Å. One boundary lies at z = 12.67, and the other at about 0.", "cell": [[2.993, 0.0, 0.0], [1.496, 13.632, 0.0], [0.0, 0.0, 25.344]], "atoms": ["N 0.75 4.71 0.78", "Ti 2.24 6.13 0.90", "N 3.74 7.66 0.90", "Ti 2.24 9.18 1.01", "N 3.74 10.67 1.19", "Ti 2.24 12.11 1.67", "N 3.74 13.59 1.81", "Ti 0.75 1.37 2.27", "N 2.24 2.81 2.47", "Ti 0.75 4.25 2.64", "N 2.24 5.81 2.90", "Ti 3.74 7.34 3.03", "N 2.24 8.81 3.16", "Ti 3.74 10.26 3.40", "N 2.24 11.75 3.64", "Ti 3.74 13.21 3.96", "N 0.75 1.05 4.24", "Ti 2.24 2.53 4.54", "N 0.75 3.99 4.78", "Ti 2.24 5.49 4.93", "N 3.74 6.97 5.12", "Ti 2.24 8.45 5.30", "N 3.74 9.94 5.50", "Ti 2.24 11.42 5.73", "N 3.74 12.88 6.04", "Ti 0.75 0.72 6.34", "N 2.24 2.20 6.62", "Ti 0.75 3.68 6.87", "N 2.24 5.15 7.06", "Ti 0.75 6.63 7.22", "N 2.24 8.13 7.37", "Ti 3.74 9.62 7.63", "N 2.24 11.09 7.85", "Ti 3.74 12.57 8.12", "N 0.75 0.41 8.43", "Ti 2.24 1.89 8.70", "N 0.75 3.34 9.00", "Ti 2.24 4.82 9.18", "N 0.75 6.30 9.32", "Ti 2.24 7.80 9.43", "N 3.74 9.32 9.61", "Ti 2.24 10.85 9.91", "N 3.74 12.23 10.27", "Ti 0.75 0.07 10.40", "N 2.24 1.51 10.87", "Ti 0.75 2.97 11.03", "N 2.24 4.46 11.40", "Ti 0.75 5.98 11.45", "N 2.24 7.50 11.49", "Ti 3.74 8.88 11.60", "N 3.74 8.92 13.45", "Ti 2.24 7.50 13.57", "N 0.75 5.98 13.57", "Ti 2.24 4.45 13.68", "N 0.75 2.96 13.86", "Ti 2.24 1.52 14.34", "N 0.75 0.05 14.48", "Ti 3.74 12.26 14.94", "N 2.24 10.82 15.14", "Ti 3.74 9.38 15.31", "N 2.24 7.83 15.58", "Ti 0.75 6.30 15.70", "N 2.24 4.82 15.83", "Ti 0.75 3.37 16.07", "N 2.24 1.89 16.32", "Ti 0.75 0.43 16.63", "N 3.74 12.58 16.91", "Ti 2.24 11.10 17.21", "N 3.74 9.64 17.45", "Ti 2.24 8.14 17.60", "N 0.75 6.66 17.80", "Ti 2.24 5.18 17.97", "N 0.75 3.69 18.17", "Ti 2.24 2.21 18.40", "N 0.75 0.75 18.72", "Ti 3.74 12.91 19.01", "N 2.24 11.43 19.29", "Ti 3.74 9.95 19.54", "N 2.24 8.48 19.73", "Ti 3.74 7.00 19.89", "N 2.24 5.50 20.04", "Ti 0.75 4.01 20.30", "N 2.24 2.54 20.52", "Ti 0.75 1.07 20.79", "N 3.74 13.22 21.10", "Ti 2.24 11.74 21.37", "N 3.74 10.29 21.67", "Ti 2.24 8.81 21.85", "N 3.74 7.34 21.99", "Ti 2.24 5.83 22.10", "N 0.75 4.32 22.29", "Ti 2.24 2.78 22.58", "N 0.75 1.40 22.94", "Ti 3.74 13.56 23.07", "N 2.24 12.12 23.54", "Ti 3.74 10.66 23.70", "N 2.24 9.17 24.07", "Ti 3.74 7.65 24.12", "N 2.24 6.13 24.16", "Ti 0.75 4.75 24.27"]}, "run_times": ["search for the boundary's low forms, on the learned potential NEP89 (in LAMMPS) and the learned potential PET-MAD, 4 runs: 499 to 1,113 s each on 16 vCPUs (AMD EPYC).", "r²SCAN relaxation of the bulk, in our DFT code (2 atoms): 16 s on 16 vCPUs (AMD EPYC).", "r²SCAN relaxation of one form of the boundary, with single points of it and of the perfect crystal, in our DFT code (204 atoms): 1,388 s on 32 vCPUs (AMD EPYC 9755).", "r²SCAN relaxation of one form of the boundary, with single points of it and of the perfect crystal, in our DFT code, 4 runs (100 to 108 atoms): 376 to 935 s each on 16 vCPUs (AMD EPYC, Intel Xeon, Intel Xeon 6975P-C).", "r²SCAN single points of the bicrystal and the perfect crystal, in our DFT code, 3 runs (100 to 108 atoms): 1,007 to 1,533 s each on 32 vCPUs (AMD EPYC, Intel Xeon).", "search for the weakest cut, on the learned potential PET-MAD, 2 runs (100 to 200 atoms): 98 s each on 16 vCPUs (Intel Xeon).", "r²SCAN relaxation and single point of the cleaved cell, in our DFT code (100 atoms): 2,789 s on 32 vCPUs (AMD EPYC).", "search for the weakest cut, by annealing on broken bonds and then on the learned potential PET-MAD, 2 runs (100 to 200 atoms): 141 to 217 s each on 16 vCPUs (AMD EPYC).", "r²SCAN relaxation and single point of the cleaved cell, in our DFT code (200 atoms): 130 s on one H100.", "r²SCAN single point of the bicrystal, on the k-points of its wider cleaved cell, in our DFT code (100 atoms): 73 s on one H100.", "PBEsol relaxation of the bulk, in our DFT code (2 atoms): 14 s on 16 vCPUs (AMD EPYC).", "PBEsol single points of the bicrystal and the perfect crystal, in our DFT code (100 atoms): 2,257 s on 16 vCPUs (Intel Xeon).", "PBEsol single point of the cleaved cell, in our DFT code (200 atoms): 41 s on one H100.", "PBEsol single point of the bicrystal, on the k-points of its wider cleaved cell, in our DFT code (100 atoms): 42 s on one H100.", "RPBE relaxation of the bulk, in our DFT code (2 atoms): 17 s on 16 vCPUs (AMD EPYC).", "RPBE single points of the bicrystal and the perfect crystal, in our DFT code (100 atoms): 1,019 s on 16 vCPUs (Intel Xeon).", "RPBE single point of the cleaved cell, in our DFT code (200 atoms): 52 s on one H100.", "RPBE single point of the bicrystal, on the k-points of its wider cleaved cell, in our DFT code (100 atoms): 47 s on one H100.", "search for the perfect crystal's weakest flat cut, on the learned potential PET-MAD (62 atoms): 32 s on 8 vCPUs (AMD EPYC).", "r²SCAN relaxation and single point of the cleaved cell, in our DFT code (62 atoms): 5,837 s on 16 vCPUs (Intel Xeon)."]}